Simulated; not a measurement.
{"property": "cleavage", "host": "ZrS2", "host_structure": "1T", "plane": "(1 0 -1 0)", "series": ["The cleavage of 1T-ZrS2", "The cleavage of 1T crystals on (1 0 -1 0)"], "definition": "The work of separation is the energy to part the crystal at a cut, per unit area, and so is the sum of the two new faces' energies. The rigid one moves the two sides apart with no atom relaxed, and the traction is its slope with the opening. The cut is the one with the lowest relaxed work that was found in the plane's own cell, and the lowest work also counts any wider cell that was searched. Griffith's toughness is the stress intensity at which a sharp mode-I crack on this plane releases the lowest work, by anisotropic elasticity in plane strain. It is given as a range over the directions of the crack's front. It leaves out lattice trapping and plastic flow, so a ductile metal's real toughness is far higher. The z axis is the plane's normal, so a slab's upper face is (1 0 -1 0).", "method": "r²SCAN+rVV10 in VASP 6.6.1 (a patched build), on 15 atoms that are 15.9 Å thick, in a cell of 3.68 × 5.86 Å, with about 12.5 Å of vacuum once they're apart. The learned potential PET-MAD ranked 4 cuts of the plane's own cell, and searched the lowest for other forms, in 38 relaxations from shakes and bursts of heat. It searched 3 doubled cells and the 2×2 one likewise, for reconstructions and stepped cuts, in 4134 more. r²SCAN+rVV10 then relaxed the starts that are listed, and every value and structure here is DFT's. No atom was added or removed, and a reconstruction of a longer period would be missed. Proposed forms in which a layer peels off were left out, since in a metastable crystal they begin another phase. So were clean faces on which the search's heat or hard shakes had put an atom on another element's site, or sunk one metal below another, which takes diffusion. The slab's middle, with 3 of its atoms, was held as in the crystal. The rest was relaxed on 24 k-points, and the energy is on 64 k-points, with Gaussian smearing of 0.1 eV and, where its faces differ, a dipole correction. A relaxation had that only if the slab has a gap and its two vacuum levels differ by over 1 eV. The closed cell has the same points in the plane, and its cut was opened by lengthening its third vector, with fewer points along that as it opens. All values are from plane waves to 600 eV and the PAW datasets Zr_sv_GW and S_h. Stresses were corrected for the basis's Pulay stress. Moments, parallel on each face, were tried on the atoms that lose bonds, in the rigid cut and in any low slab with a gap under 0.6 eV. A magnetic state is given if it's over 4 meV lower, so where moments are just setting in, a traction can be too high by a few per cent of the peak. rev-vdW-DF2 and optB88-vdW repeated the key energies, and the traction at r²SCAN+rVV10's peak, as single points on its structures, strained to their own lattices. The other functionals had the starting moments of r²SCAN+rVV10's magnetic states, and tried no others. Bader's charges are from critic2. Neighbours are listed out to 3.13 Å, or to 1.22 times the nearest one's distance if that is more, and gaps are those on the k-mesh. There is no spin–orbit coupling, zero-point motion or temperature.", "known_errors": "On the cases calculated so far, the main method missed its check against published measurements, most of them taken from abstracts or at second hand: Griffith's toughness was off by 31% (0.18 MPa√m) at the median of 37 measured planes of brittle crystals, and too low in 25, and the order was right in 92% of the pairs whose measurements differ by over 30%. The plane of lowest toughness was one that is seen to cleave most readily in 36 of 47 crystals. In a sample of planes, a finer k-mesh or a thicker slab moved the work by under 1%, but by 3% where a face reconstructs deeply. Single points in a second code, our DFT code, on the same structures gave most works within 2%, and all within about 4%. With dispersion a slab still attracts its images: twice the vacuum raised such functionals' works by up to 0.013 J/m², which is 3% of a layered crystal's. A harder search of the wider cells was then added wherever a wider form competes, except in metallic elements, but such a plane may have a still lower one. The traction is that of the cut of the lowest rigid work, and on the learned potential another cut's peak is over 10% lower in 4% of planes. ", "rigid_work_of_separation_J_per_m2": {"r2SCAN+rVV10": 2.15, "rev-vdW-DF2": 1.992, "optB88-vdW": 2.03}, "relaxed_work_of_separation_J_per_m2": {"r2SCAN+rVV10": 1.586, "rev-vdW-DF2": 1.537, "optB88-vdW": 1.538}, "relaxed_work_of_separation_in_a_wider_cell_J_per_m2": {"r2SCAN+rVV10": 1.318, "rev-vdW-DF2": 1.279, "optB88-vdW": 1.332}, "agreement_on_the_lowest_work": "The methods span 0.053 J/m², or 4% of their mean size.", "peak_traction_GPa": {"r2SCAN+rVV10": 14.6, "rev-vdW-DF2": 13.8, "optB88-vdW": 13.6}, "agreement_on_the_traction": "The methods span 1 GPa, or 7% of their mean size.", "opening_at_the_peak_r2SCAN+rVV10_ang": 0.53, "Griffith_toughness_r2SCAN+rVV10_MPa_sqrt_m": [0.298, 0.424], "stiffness_along_the_normal_r2SCAN+rVV10_GPa": 143, "cut": {"bonds_broken_in_the_cell": "2 Zr–S of 2.57 Å", "outermost_atoms": "1 S on both faces", "gap_between_its_atomic_planes_ang": 1.06, "bonds_broken_per_nm2": 9.3, "rigid_work_per_broken_bond_r2SCAN+rVV10_eV": 1.44}, "perfect_crystal_r2SCAN+rVV10": {"space_group": "P-3m1 (164)", "conventional_cell_to_which_the_indices_refer": {"a_ang": 3.676, "c_ang": 5.857, "gamma": 120.0}, "gap_eV": 1.17, "atoms": [{"element": "S", "neighbours_ang": "3 Zr at 2.566", "bader_charge_e": -1.08}, {"element": "Zr", "neighbours_ang": "6 S at 2.566", "bader_charge_e": 2.17}]}, "rigid_opening_r2SCAN+rVV10": {"columns": ["opening_ang", "energy_J_per_m2", "traction_GPa", "gap_eV"], "rows": ["0 | 0.0 | 0.0 | 1.17", "0.15 | 0.068 | 8.3 | 1.14", "0.3 | 0.229 | 12.7 | 1.11", "0.45 | 0.435 | 14.4 | 1.1", "0.53 | 0.552 | 14.6 | 1.1", "0.6 | 0.654 | 14.5 | 1.11", "0.8 | 0.932 | 13.1 | 1.14", "1.05 | 1.227 | 10.5 | 1.19", "1.4 | 1.529 | 6.92 | 1.22", "1.9 | 1.785 | 3.67 | 1.2", "2.6 | 1.959 | 1.65 | 1.21", "3.6 | 2.062 | 0.6 | 1.23", "apart | 2.146 | – | 1.24"]}, "starts_on_the_coarser_mesh_r2SCAN+rVV10": [{"start": "the rigid cut", "work_J_per_m2": 1.59, "ended": "as the one given"}, {"start": "a shake of the best", "work_J_per_m2": 1.59}, {"start": "the potential's lowest", "cells": 2, "work_J_per_m2": 1.46}, {"start": "a shake of the best", "cells": 2, "work_J_per_m2": 1.46}, {"start": "the potential's lowest", "cells": 2, "cut": "another, which is stepped", "work_J_per_m2": 1.32, "ended": "as the one given"}, {"start": "a shake of the best", "cells": 2, "cut": "another, which is stepped", "work_J_per_m2": 1.32}], "relaxed_slab_r2SCAN+rVV10": {"slab_gap_eV": 1.28, "ionisation_energy_of_the_highest_filled_level_which_may_be_a_surface_state_eV": 6.73, "outermost_atoms_of_either_face": [{"element": "S", "depth_ang": 0.0, "moved_outwards_ang": 0.17, "moved_sideways_ang": 0.15, "neighbours_ang": "2 Zr at 2.446", "bader_charge_e": -1.03}, {"element": "Zr", "depth_ang": 1.3, "moved_outwards_ang": -0.07, "moved_sideways_ang": 0.34, "neighbours_ang": "3 S at 2.448, 2 S at 2.633", "bader_charge_e": 2.13}, {"element": "S", "depth_ang": 2.24, "moved_outwards_ang": 0.06, "moved_sideways_ang": 0.15, "neighbours_ang": "1 Zr at 2.513, 2 Zr at 2.633", "bader_charge_e": -1.11}], "structure": {"cell_ang": [[3.676, 0.0, 0.0], [0.0, 5.857, 0.0], [0.0, 0.0, 27.4]], "atoms_ang": ["S 0.000 -4.562 6.076", "Zr 1.838 0.343 7.378", "S 0.000 -1.297 8.311", "S 1.838 -4.310 9.515", "Zr 3.676 -0.033 10.483", "S 1.838 -1.442 11.544", "S 3.676 -4.415 12.616", "Zr 5.513 0.000 13.677", "S 3.676 -1.442 14.738", "S 5.513 -4.415 15.810", "Zr 7.351 0.033 16.871", "S 5.513 -1.548 17.840", "S 7.351 -4.561 19.044", "Zr 9.189 -0.343 19.977", "S 7.351 -1.295 21.279"]}}, "slab_in_the_wider_cell_r2SCAN+rVV10": {"cell": "3.68 × 11.71 Å", "sort": "a stepped cut, which shares the atoms otherwise between the sides", "slab_gap_eV": 1.48, "ionisation_energy_of_the_highest_filled_level_which_may_be_a_surface_state_eV": 7.02, "outermost_atoms_of_either_face": [{"element": "S", "depth_ang": 0.0, "neighbours_ang": "2 Zr at 2.428", "bader_charge_e": -0.98}, {"element": "Zr", "depth_ang": 1.58, "neighbours_ang": "2 S at 2.428, 3 S at 2.634, 1 S at 2.739", "bader_charge_e": 2.15}, {"element": "S", "depth_ang": 2.24, "neighbours_ang": "2 Zr at 2.593, 1 Zr at 2.631", "bader_charge_e": -1.07}, {"element": "S", "depth_ang": 2.47, "neighbours_ang": "2 Zr at 2.559, 1 Zr at 2.739", "bader_charge_e": -1.1}], "structure": {"cell_ang": [[3.676, 0.0, 0.0], [0.0, 11.715, 0.0], [0.0, 0.0, 28.4]], "atoms_ang": ["S -1.839 -6.333 7.708", "S -1.839 0.244 7.481", "Zr -1.839 2.791 6.821", "Zr -3.677 5.134 9.471", "S -3.677 2.891 5.238", "S -3.677 2.681 8.706", "S -3.677 -4.684 11.194", "S -3.677 1.416 11.602", "Zr -3.677 0.232 9.311", "Zr -5.515 5.857 12.616", "S -5.515 -1.262 10.362", "S -5.515 4.073 10.901", "S -5.515 -4.416 14.738", "S -5.515 1.441 14.738", "Zr -5.515 -0.001 12.616", "Zr -7.353 5.857 15.799", "S -7.353 -1.443 13.677", "S -7.353 4.415 13.677", "S -7.353 -4.597 18.052", "S -7.353 1.783 17.513", "Zr -7.353 -0.001 15.799", "Zr -9.190 5.624 19.103", "S -9.190 -1.175 17.221", "S -9.190 4.440 16.813", "S -9.190 -8.750 23.177", "S -9.190 3.175 19.708", "Zr -9.190 0.722 18.943", "Zr -11.028 3.065 21.594", "S -11.028 0.474 20.707", "S -11.028 5.612 20.933"]}}, "run_times": ["r²SCAN+rVV10 relaxation of the crystal, in VASP (3 atoms): 359 s on 16 vCPUs (AMD EPYC).", "a search of cuts and their faces on the learned potential PET-MAD (15 atoms): 91 s on 16 vCPUs (AMD EPYC).", "r²SCAN+rVV10 relaxation of a slab, in VASP, 4 runs (15 to 30 atoms): 720 to 1,668 s each on 16 vCPUs (AMD EPYC, Intel Xeon).", "r²SCAN+rVV10 relaxation of a slab, from a shake, in VASP, 3 runs (15 to 30 atoms): 686 to 2,415 s each on 16 vCPUs (AMD EPYC).", "r²SCAN+rVV10 single point of the closed cell, in VASP (15 atoms): 357 s on 16 vCPUs (AMD EPYC).", "r²SCAN+rVV10 single point of a slab, in VASP, 4 runs (15 to 30 atoms): 466 to 1,055 s each on 16 vCPUs (AMD EPYC).", "r²SCAN+rVV10 single point of a partly opened cut, in VASP, 11 runs (15 atoms): 285 to 428 s each on 16 vCPUs (AMD EPYC, Intel Xeon).", "rev-vdW-DF2 relaxation of the crystal, in VASP (3 atoms): 169 s on 16 vCPUs (AMD EPYC).", "rev-vdW-DF2 single point of the closed cell, in VASP (15 atoms): 201 s on 16 vCPUs (AMD EPYC).", "rev-vdW-DF2 single point of a slab, in VASP, 4 runs (15 to 30 atoms): 145 to 832 s each on 16 vCPUs (AMD EPYC, Intel Xeon).", "rev-vdW-DF2 single point of a partly opened cut, in VASP (15 atoms): 181 s on 16 vCPUs (AMD EPYC).", "optB88-vdW relaxation of the crystal, in VASP (3 atoms): 114 s on 16 vCPUs (AMD EPYC).", "optB88-vdW single point of the closed cell, in VASP (15 atoms): 156 s on 16 vCPUs (AMD EPYC).", "optB88-vdW single point of a slab, in VASP, 4 runs (15 to 30 atoms): 320 to 1,195 s each on 16 vCPUs (AMD EPYC).", "optB88-vdW single point of a partly opened cut, in VASP (15 atoms): 210 s on 16 vCPUs (AMD EPYC).", "a search of faces in a wider cell on the learned potential PET-MAD, 8 runs (30 to 60 atoms): 553 to 4,029 s each on 16 vCPUs (AMD EPYC, Intel Xeon).", "r²SCAN+rVV10 phonons and stiffness of the unstrained crystal, in VASP (24 atoms): 1,166 s on 32 vCPUs (AMD EPYC)."]}